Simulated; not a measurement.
{"formula": "La3AcZr4O14", "space_group": "R-3m", "property": "effective masses", "method": {"name": "r²SCAN without spin–orbit coupling or phonons, as the bare bands' conductivity masses, averaged over each edge's carriers at 300 K", "program": "The DFT code and BoltzTraP2 26.3.1", "known_error": "In our tests against HSE06 with spin–orbit coupling, r²SCAN's mean masses were 8% off for the electrons of 12 semiconductors and 13% off for the holes of nine, which were mostly too light."}, "notes": ["A carrier's mass is the harmonic mean over directions.", "The distance to the next band is the least at one k-point, among the states within 0.1 eV of the edge.", "A density-of-states mass gives the effective density of states at 300 K, and can lie under the conductivity mass where a band isn't parabolic.", "Spin–orbit coupling on its heavy atoms can change the masses markedly.", "The remaining notes are on the crystal's structure and ground state.", "The gap in r²SCAN is typically 20 to 30% too narrow, by our tests."], "values": {"electron_mass_mₑ": 1.3, "electron_masses_by_direction_mₑ": {"in the ab plane": 1.2, "along c": 1.4}, "electron_density_of_states_mass_mₑ": 1.1, "effective_density_of_conduction_states_at_300_K_per_cm3": 3e+19, "conduction_bottom_at": "Γ", "distance_to_the_next_conduction_band_eV": 0.42, "hole_mass_mₑ": 1.9, "hole_masses_by_direction_mₑ": {"in the ab plane": 2.0, "along c": 1.7}, "hole_density_of_states_mass_mₑ": 3.6, "effective_density_of_valence_states_at_300_K_per_cm3": 1.7e+20, "valence_top_at": "Γ", "distance_to_the_next_valence_band_eV": 0.0}, "structure": {"cell": {"a": 7.681, "c": 18.821}, "sites": [["La", "9d", 0.5, 0, 0.5], ["Ac", "3a", 0, 0, 0], ["Zr", "3b", 0, 0, 0.5], ["Zr", "9e", 0.5, 0, 0], ["O", "6c", 0, 0, 0.1288], ["O", "18h", 0.137, 0.863, 0.4435], ["O", "18h", 0.1364, 0.8636, 0.694]], "relaxed_in": "r²SCAN", "starting_structure": "a guess, made by putting other elements into another crystal's structure, and relaxing or resizing it with learned potentials"}, "ground_state": {"method": "r²SCAN", "program": "dft", "energy_above_hull_meV_per_atom": 0, "magnetic_order": "none"}, "run_times": {"this_property": ["r²SCAN single point with band energies, 5 runs (22 atoms, 3×3×3 k-mesh): from 9 s (bands at 32 k-points) to 68 s (bands at 320 k-points) on 16 vCPUs, summing to 3.5 min.", "r²SCAN single point with band energies (22 atoms, 3×3×3 k-mesh, bands at 6 k-points): 21 s on 4 vCPUs (Intel Xeon).", "BoltzTraP2, band interpolation and Boltzmann transport (22 atoms, 10 bands, 454 irreducible k-points): 13 s on 4 vCPUs (AMD EPYC).", "Together these used 59 vCPU-minutes."]}}